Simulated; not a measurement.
{"material": "P4₂/nmc HgI₂(001) on P-4m2 InGaAs₂(100) [zincblende (110)]", "family": "junctions of semiconductors and insulators", "design": {"substrate": "InGaAs2", "film": "HgI2", "fit": 1}, "method": "One abrupt interface between two stoichiometric slabs in vacuum, at 0 K, with the film strained to the substrate. Indices are on the axes of each space group's standard setting. Each crystal was relaxed beforehand in r²SCAN+rVV10 in VASP. The learned potential PET-MAD ranked its faces and endings, and with D3 chose the arrangement, and but for magnetic metals and some other magnets set the film's thinning and inner displacements and each slab's far face, which DFT holds as they are. r²SCAN+rVV10 in our DFT code (PAW, 480 eV, dipole correction) relaxed up to 6 Å on each side of the interface, and the same atoms of each slab alone, for up to three pairs of endings. The values are those of the pair with the highest work of separation less the cost of its two cuts, which is the potential's less what the bare slabs gain in DFT. Band edges are those of the unstrained bulk crystals in HSE06, plus any spin–orbit shift from r²SCAN in VASP, lined up by the atoms' potentials in each slab's middle, and followed to the interface along any field there.", "check_against_measurements": {"summary": "The valence offsets were compared with published measurements on 103 pairs, whatever face was measured, and the conduction offsets on 40, many of them derived from measured gaps. They were 0.91 and 0.93 eV off (root mean square). Half of the valence offsets were within 0.38 eV, but 19 missed by over 1 eV, and the worst by 3.9 eV. Sorted afterwards, those with a face that is said to be made neutral by a partly filled plane, or with a warning of a field, did no better than predicting no change, and those with a gap of over 6 eV were about 1.2 eV off. The work and the dipole are unchecked. About a fifth of the library was added after this comparison: most of its magnets, ordered alloys and semimetals, every crystal of over 24 atoms, and those with Pr, Nd or a noble gas.", "properties": {"valence offset": {"bar": "missed, with a mean error in a change of 0.92 eV, against a bar of 0.35 and 1.76 for predicting no change", "least_change_taken_as_resolved": "0.95 eV"}, "conduction offset": {"bar": "missed, with a mean error in a change of 0.70 eV, against a bar of 0.35 and 1.42 for predicting no change", "least_change_taken_as_resolved": "0.95 eV"}}}, "warnings": ["Under this face, InGaAs₂'s ordered cell has planes with unlike shares of In and Ga, where a random alloy's are alike. So its bare levels and the values belong to this ordering and ending, and needn't be the alloy's.", "InGaAs₂ is a small ordered cell, which stands for a crystal whose mixed atoms are usually disordered. Its gap and band edges may differ from a random one's by a few tenths of an eV.", "Nothing tests how far the two crystals would react in time, or whether this interface could be grown. Other faces, endings or oxygen contents can give very different values."], "substrate": {"formula": "InGaAs2", "space_group": "P-4m2", "lattice_lengths_A": [4.129, 4.129, 5.929], "face": "(100)", "cells_in_the_ending": 1, "outer_planes_before_relaxing": "InAs, GaAs at 2.1 Å", "on_the_relaxed_bare_face": "each element's outermost atom lies at a depth of 0.0 Å for As, 0.6 Å for In and 2.2 Å for Ga", "hse06_gap_eV": 0.56, "r2scan_rvv10_gap_without_spin_orbit_coupling_eV": 0.33, "spin_orbit_coupling_included": true, "bare_ionisation_energy_eV": 4.94, "bare_electron_affinity_eV": 4.38}, "film": {"formula": "HgI2", "space_group": "P4_2/nmc", "lattice_lengths_A": [4.403, 4.403, 12.571], "face": "(001)", "cells_in_the_ending": 1, "outer_planes_before_relaxing": "I, Hg at 1.8 Å", "on_the_relaxed_bare_face": "each element's outermost atom lies at a depth of 0.0 Å for I and 1.8 Å for Hg", "note": "The lattice lengths are the unstrained crystal's, and the bare levels the strained film's.", "hse06_gap_eV": 1.77, "r2scan_rvv10_gap_without_spin_orbit_coupling_eV": 1.47, "spin_orbit_coupling_included": true, "bare_ionisation_energy_eV": 6.23, "bare_electron_affinity_eV": 4.46}, "fit": "4 cells of HgI₂(001) on 3 of InGaAs₂(100), with [110] along [001], in 73.4 Å² and 120 atoms; the film is strained by −0.5% and −4.8% in the plane and +3.5% along its normal", "values": {"valence_offset_eV": -1.29, "conduction_offset_eV": -0.08, "work_of_separation_J_per_m2": 0.19, "shortest_distance_across_A": 3.68, "interface_dipole_eV": 0.0, "alignment": "between types I and II, as the two conduction edges are nearly level"}, "standard_errors": {}, "definitions": {"valence_offset_eV": "The film's valence edge less the substrate's.", "conduction_offset_eV": "The film's conduction edge less the substrate's.", "work_of_separation_J_per_m2": "The energy to part the interface into two relaxed slabs, with the film still strained.", "shortest_distance_across_A": "The shortest distance between an atom of the substrate and one of the film.", "interface_dipole_eV": "How far joining raises the film's levels against the substrate's, from where a common vacuum level puts them."}, "search": ["the learned potential PET-MAD, with D3's dispersion, relaxed 32 placings of 2 pairs of endings, and has a work of separation of 0.19 J/m² for this one", "InGaAs₂ ends, before relaxing and in one cell of its face, in InAs, GaAs at 2.1 Å", "HgI₂ ends, before relaxing and in one cell of its face, in I, Hg at 1.8 Å", "InGaAs₂'s indices are on its ordered cell's axes, and its (100) is the (110) face of its parent zincblende"], "other_endings": ["in the same DFT with InGaAs₂ ending in GaAs, InAs at 2.1 Å, which ranks 0.03 J/m² behind: valence offset −1.04 eV, conduction offset +0.17 eV, dipole +0.01 eV and work of separation 0.16 J/m², with a bare ionisation energy of 5.18 eV for InGaAs₂ and I–As nearest across (its joined cell's furthest atom, of Ga, moved 0.63 Å)"], "bonding": "shortest distance across 3.68 Å (I–As, the film's atom first); contacts within 1.17 times their covalent radii and 0.7 Å of both atoms' shortest: none", "structure": {"cell_A": [[0.0, 5.929, 0.0], [-12.386, 0.0, 0.0], [0.0, 0.0, 64.0]], "symbols": "Ga As In As Ga As In As Ga As In As Ga As In As Ga As In As Ga As In As Ga As In As Ga As In As Ga As In As Ga As In As Ga As In As Ga As In As Ga As In As Ga As In As Ga As In As Ga As In As Ga As In As Ga As In As I Hg I I Hg I I Hg I I Hg I I Hg I I Hg I I Hg I I Hg I I Hg I I Hg I I Hg I I Hg I I Hg I I Hg I I Hg I I Hg I", "substrate_atoms": 72, "positions_from_the_learned_potential_A": [[-6.2, 2.57, 8.05], [-8.26, 1.47, 7.28], [-8.26, 0.03, 9.52], [-6.19, 4.35, 9.71], [-6.19, 2.94, 11.76], [-8.26, 1.56, 11.69], [-8.26, 0.0, 13.79], [-6.19, 4.33, 13.79], [-6.19, 2.96, 15.86], [-8.26, 1.6, 15.86], [-8.26, 0.0, 17.92], [-6.19, 4.33, 17.92], [-6.19, 2.96, 19.98], [-8.26, 1.6, 19.98], [-8.26, 0.0, 22.05], [-6.19, 4.33, 22.05], [-6.19, 2.96, 24.11], [-8.26, 1.6, 24.11], [-8.26, 0.0, 26.18], [-6.2, 4.31, 26.18], [-6.2, 3.0, 28.31], [-8.26, 1.61, 28.27], [-8.27, 5.52, 29.9], [-6.18, 4.13, 30.51], [-2.07, 2.57, 8.05], [-4.13, 1.47, 7.28], [-4.13, 0.03, 9.52], [-2.07, 4.35, 9.71], [-2.06, 2.94, 11.76], [-4.13, 1.56, 11.69], [-4.13, 0.0, 13.79], [-2.06, 4.33, 13.79], [-2.06, 2.96, 15.86], [-4.13, 1.6, 15.86], [-4.13, 0.0, 17.92], [-2.06, 4.33, 17.92], [-2.06, 2.96, 19.98], [-4.13, 1.6, 19.98], [-4.13, 0.0, 22.05], [-2.06, 4.33, 22.05], [-2.06, 2.96, 24.11], [-4.13, 1.6, 24.11], [-4.13, 0.0, 26.18], [-2.07, 4.32, 26.17], [-2.06, 3.0, 28.28], [-4.13, 1.63, 28.26], [-4.12, 5.55, 29.88], [-2.07, 4.12, 30.47], [-10.33, 2.57, 8.05], [-0.0, 1.47, 7.28], [-12.39, 0.03, 9.52], [-10.32, 4.35, 9.71], [-10.32, 2.94, 11.76], [-12.38, 1.56, 11.69], [0.0, 0.0, 13.79], [-10.32, 4.33, 13.79], [-10.32, 2.96, 15.86], [0.0, 1.6, 15.86], [0.0, 0.0, 17.92], [-10.32, 4.33, 17.92], [-10.32, 2.96, 19.98], [0.0, 1.6, 19.98], [0.0, 0.0, 22.05], [-10.32, 4.33, 22.05], [-10.32, 2.96, 24.11], [0.0, 1.6, 24.11], [-12.38, 5.92, 26.16], [-10.32, 4.3, 26.18], [-10.33, 2.99, 28.3], [-0.0, 1.61, 28.25], [-0.0, 5.52, 29.88], [-10.33, 4.1, 30.5], [-0.85, 5.5, 56.72], [-11.68, 1.04, 54.88], [-10.12, 5.5, 53.06], [-0.84, 5.49, 50.29], [-11.69, 3.99, 48.46], [-10.14, 5.48, 46.63], [-0.86, 5.49, 43.79], [-11.68, 1.03, 41.96], [-10.13, 5.49, 40.13], [-0.86, 5.45, 37.36], [-11.66, 3.91, 35.58], [-10.15, 5.56, 33.84], [-7.04, 5.5, 56.72], [-5.48, 1.04, 54.88], [-3.92, 5.5, 53.06], [-7.03, 5.49, 50.29], [-5.5, 3.99, 48.46], [-3.94, 5.48, 46.63], [-7.05, 5.49, 43.79], [-5.49, 1.03, 41.96], [-3.94, 5.49, 40.13], [-6.96, 5.43, 37.36], [-5.53, 3.93, 35.43], [-3.99, 5.55, 33.66], [-3.94, 2.53, 56.72], [-2.39, 4.01, 54.88], [-0.83, 2.53, 53.06], [-3.93, 2.53, 50.29], [-2.4, 1.03, 48.46], [-0.85, 2.51, 46.63], [-3.95, 2.52, 43.79], [-2.39, 3.99, 41.96], [-0.84, 2.52, 40.13], [-3.95, 2.52, 37.27], [-2.33, 1.0, 35.52], [-0.82, 2.52, 33.68], [-10.14, 2.53, 56.72], [-8.58, 4.01, 54.88], [-7.02, 2.53, 53.06], [-10.12, 2.53, 50.29], [-8.59, 1.03, 48.46], [-7.04, 2.51, 46.63], [-10.15, 2.52, 43.79], [-8.59, 3.99, 41.96], [-7.03, 2.52, 40.13], [-10.14, 2.53, 37.47], [-8.55, 1.06, 35.7], [-7.19, 2.49, 33.68]], "relaxed_positions_A": [[-6.2, 2.57, 8.05], [-8.26, 1.47, 7.28], [-8.26, 0.03, 9.52], [-6.19, 4.35, 9.71], [-6.19, 2.94, 11.76], [-8.26, 1.56, 11.69], [-8.26, 0.0, 13.79], [-6.19, 4.33, 13.79], [-6.19, 2.96, 15.86], [-8.26, 1.6, 15.86], [-8.26, 0.0, 17.92], [-6.19, 4.33, 17.92], [-6.19, 2.96, 19.98], [-8.26, 1.6, 19.98], [-8.26, 0.0, 22.05], [-6.19, 4.33, 22.05], [-6.19, 2.96, 24.11], [-8.26, 1.6, 24.11], [-8.25, -0.0, 26.18], [-6.19, 4.31, 26.18], [-6.2, 3.0, 28.3], [-8.26, 1.61, 28.27], [-8.27, 5.53, 29.91], [-6.18, 4.14, 30.49], [-2.07, 2.57, 8.05], [-4.13, 1.47, 7.28], [-4.13, 0.03, 9.52], [-2.07, 4.35, 9.71], [-2.06, 2.94, 11.76], [-4.13, 1.56, 11.69], [-4.13, 0.0, 13.79], [-2.06, 4.33, 13.79], [-2.06, 2.96, 15.86], [-4.13, 1.6, 15.86], [-4.13, 0.0, 17.92], [-2.06, 4.33, 17.92], [-2.06, 2.96, 19.98], [-4.13, 1.6, 19.98], [-4.13, 0.0, 22.05], [-2.06, 4.33, 22.05], [-2.06, 2.96, 24.11], [-4.13, 1.6, 24.11], [-4.13, 0.0, 26.18], [-2.07, 4.32, 26.17], [-2.06, 3.01, 28.28], [-4.13, 1.63, 28.26], [-4.12, 5.56, 29.9], [-2.07, 4.12, 30.47], [-10.33, 2.57, 8.05], [-0.0, 1.47, 7.28], [-12.39, 0.03, 9.52], [-10.32, 4.35, 9.71], [-10.32, 2.94, 11.76], [-12.38, 1.56, 11.69], [0.0, 0.0, 13.79], [-10.32, 4.33, 13.79], [-10.32, 2.96, 15.86], [0.0, 1.6, 15.86], [0.0, 0.0, 17.92], [-10.32, 4.33, 17.92], [-10.32, 2.96, 19.98], [0.0, 1.6, 19.98], [0.0, 0.0, 22.05], [-10.32, 4.33, 22.05], [-10.32, 2.96, 24.11], [0.0, 1.6, 24.11], [-12.38, 5.92, 26.17], [-10.32, 4.31, 26.18], [-10.33, 2.98, 28.28], [-0.0, 1.61, 28.26], [0.01, 5.53, 29.89], [-10.33, 4.08, 30.48], [-0.85, 5.49, 56.77], [-11.68, 1.03, 54.94], [-10.12, 5.49, 53.12], [-0.84, 5.48, 50.35], [-11.69, 3.98, 48.52], [-10.14, 5.47, 46.69], [-0.86, 5.48, 43.85], [-11.68, 1.02, 42.02], [-10.13, 5.47, 40.19], [-0.86, 5.45, 37.35], [-11.66, 3.9, 35.57], [-10.15, 5.56, 33.84], [-7.04, 5.49, 56.77], [-5.48, 1.03, 54.94], [-3.93, 5.49, 53.12], [-7.03, 5.48, 50.35], [-5.5, 3.98, 48.52], [-3.94, 5.47, 46.69], [-7.05, 5.48, 43.85], [-5.49, 1.02, 42.02], [-3.94, 5.47, 40.19], [-6.98, 5.43, 37.37], [-5.53, 3.95, 35.42], [-3.99, 5.55, 33.66], [-3.94, 2.52, 56.77], [-2.39, 4.0, 54.94], [-0.83, 2.52, 53.12], [-3.93, 2.52, 50.35], [-2.4, 1.02, 48.52], [-0.85, 2.5, 46.69], [-3.95, 2.51, 43.85], [-2.39, 3.98, 42.02], [-0.84, 2.51, 40.19], [-3.95, 2.52, 37.26], [-2.33, 1.01, 35.51], [-0.83, 2.53, 33.68], [-10.14, 2.52, 56.77], [-8.58, 4.0, 54.94], [-7.02, 2.52, 53.12], [-10.13, 2.52, 50.35], [-8.59, 1.02, 48.52], [-7.04, 2.5, 46.69], [-10.15, 2.51, 43.85], [-8.59, 3.98, 42.02], [-7.03, 2.51, 40.19], [-10.14, 2.52, 37.47], [-8.54, 1.07, 35.67], [-7.18, 2.51, 33.68]], "largest_force_eV_per_A": 0.018}, "run_times": ["structure search with the learned potential PET-MAD and D3 (120 atoms): 200 s on 16 vCPUs (AMD EPYC).", "r²SCAN+rVV10 potentials and edges of a bulk crystal in our DFT code, 2 runs (4 to 6 atoms): 5 to 6 s each on 16 vCPUs (AMD EPYC).", "HSE06 band edges of a bulk crystal in our DFT code, 2 runs (4 to 6 atoms): 7 to 13 s each on 16 vCPUs (AMD EPYC).", "r²SCAN+rVV10 relaxation of a slab in our DFT code, 5 runs (48 to 120 atoms): 43 to 486 s each on 16 vCPUs (AMD EPYC, Intel Xeon).", "r²SCAN+rVV10 single point of a slab in our DFT code, 5 runs (48 to 120 atoms): 46 to 200 s each on 16 vCPUs (AMD EPYC, Intel Xeon)."]}